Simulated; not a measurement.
{"material": "amorphous Si₆₈Mg₃₂ oxynitride with 18% N", "family": "silicate, aluminate and oxynitride glasses", "design": {"Al": 0, "Mg": 32, "Sr": 0, "La": 0, "Y": 0, "Sc": 0, "Ta": 0, "Ti": 0, "nitrogen": 18}, "nominal_atomic_percent": {"Si": 26.76, "Mg": 12.59, "O": 49.73, "N": 10.92}, "method": "One small cell of this glass, which a learned potential quenched from the melt. r²SCAN in the DFT code relaxed the atoms without spin, in a cell whose volume the potential had set, and HSE06 was run on the result. A gap lies between a cell's highest filled and lowest empty levels at Γ, so tail and defect states count. The formation energy is from the elements' crystals and O₂ and N₂ molecules, with no correction. The quench is many orders of magnitude faster than any real melt's, and the glass has no hydrogen or pores, so a deposited film may be denser or lighter. This composition may crystallise, unmix or lose nitrogen when it is really melted.", "check_against_measurements": "None of these values has been checked against measurements.", "atoms_in_the_cell": {"Mg": 10, "N": 8, "O": 40, "Si": 21}, "shows_crystalline_order": false, "formation_energy_ev_per_atom": -2.57, "r2scan_gap_ev": 3.736, "hse06_gap_ev": 4.673, "relaxation": {"converged": true, "steps": 6, "energy_change_ev": -0.096, "largest_force_left_ev_per_angstrom": 0.045}, "structure_from_the_learned_potential": {"cubic_cell_side_angstrom": 10.025, "positions_angstrom": {"Mg": [[2.541, 3.925, 5.468], [9.955, 5.798, 9.814], [0.692, 7.871, 6.466], [7.522, 7.655, 6.331], [6.677, 0.639, 4.837], [5.732, 0.677, 1.464], [4.365, 6.555, 7.282], [0.213, 2.796, 9.036], [7.568, 8.877, 2.342], [9.882, 9.462, 4.16]], "N": [[7.976, 4.105, 6.497], [1.706, 3.956, 3.483], [5.764, 3.542, 7.408], [7.423, 1.349, 6.596], [1.352, 8.91, 8.116], [2.292, 2.158, 1.228], [3.544, 2.26, 4.877], [9.376, 7.798, 9.856]], "O": [[9.148, 2.887, 3.688], [7.829, 9.087, 7.993], [8.187, 0.487, 3.415], [9.247, 6.525, 6.603], [1.416, 9.522, 0.834], [5.737, 3.978, 4.701], [9.467, 3.98, 0.574], [5.61, 6.37, 1.565], [9.165, 9.287, 5.946], [0.965, 7.673, 4.536], [3.431, 4.759, 7.072], [4.232, 3.555, 2.568], [9.372, 5.468, 3.815], [6.944, 4.709, 0.197], [4.664, 7.168, 3.993], [1.761, 6.969, 9.825], [3.733, 8.013, 6.381], [6.763, 7.269, 9.391], [5.624, 8.895, 2.324], [2.077, 1.561, 8.647], [3.342, 7.502, 1.781], [4.824, 5.617, 9.028], [9.854, 1.075, 7.783], [3.744, 9.623, 4.393], [7.413, 9.625, 0.559], [1.546, 0.577, 3.434], [0.494, 4.181, 5.706], [0.114, 4.606, 8.2], [2.604, 4.911, 1.095], [8.912, 7.959, 3.204], [3.818, 3.256, 9.367], [0.864, 6.582, 2.085], [7.976, 2.659, 8.955], [6.13, 6.149, 6.372], [5.761, 1.595, 3.393], [6.155, 8.842, 5.373], [4.403, 0.795, 0.094], [9.826, 1.317, 1.623], [1.776, 0.606, 6.029], [7.52, 2.447, 1.553]], "Si": [[4.592, 8.403, 5.096], [6.033, 6.016, 0.061], [3.255, 1.83, 9.845], [1.389, 0.448, 7.621], [7.305, 2.778, 7.424], [0.91, 8.436, 9.667], [7.893, 8.496, 9.539], [0.171, 4.083, 4.047], [2.651, 3.64, 2.15], [6.359, 4.575, 6.093], [4.83, 2.814, 3.908], [4.428, 4.154, 8.212], [4.82, 7.521, 2.424], [8.554, 0.251, 7.092], [1.35, 0.841, 1.772], [9.44, 4.919, 6.773], [2.248, 6.462, 1.274], [0.05, 6.892, 3.454], [2.738, 0.817, 4.693], [7.96, 3.491, 0.359], [8.634, 1.823, 2.602]]}}, "structure_relaxed_by_dft": {"cubic_cell_side_angstrom": 10.025, "positions_angstrom": {"Mg": [[2.536, 3.946, 5.469], [9.934, 5.786, 9.785], [0.621, 7.862, 6.495], [7.497, 7.647, 6.316], [6.637, 0.627, 4.82], [5.703, 0.601, 1.426], [4.385, 6.562, 7.315], [0.198, 2.797, 8.975], [7.637, 8.907, 2.318], [9.92, 9.489, 4.178]], "N": [[7.956, 4.083, 6.506], [1.693, 3.951, 3.469], [5.74, 3.533, 7.406], [7.379, 1.323, 6.602], [1.269, 8.91, 8.136], [2.31, 2.151, 1.24], [3.553, 2.27, 4.892], [9.336, 7.787, 9.92]], "O": [[9.117, 2.934, 3.697], [7.858, 9.068, 7.995], [8.172, 0.521, 3.428], [9.194, 6.515, 6.606], [1.405, 9.539, 0.842], [5.724, 3.968, 4.711], [9.508, 3.955, 0.543], [5.652, 6.313, 1.608], [9.144, 9.288, 5.934], [0.985, 7.671, 4.605], [3.425, 4.786, 7.092], [4.222, 3.585, 2.585], [9.385, 5.515, 3.79], [7.029, 4.747, 0.15], [4.611, 7.147, 3.991], [1.731, 6.967, 9.83], [3.763, 8.012, 6.4], [6.721, 7.298, 9.413], [5.69, 8.849, 2.336], [2.057, 1.555, 8.641], [3.419, 7.516, 1.695], [4.833, 5.592, 9.052], [9.843, 1.105, 7.736], [3.789, 9.635, 4.406], [7.397, 9.658, 0.541], [1.565, 0.557, 3.447], [0.485, 4.223, 5.679], [0.107, 4.602, 8.165], [2.619, 4.921, 1.092], [9.0, 8.02, 3.176], [3.822, 3.223, 9.354], [0.96, 6.619, 2.148], [7.982, 2.652, 8.947], [6.12, 6.142, 6.372], [5.725, 1.586, 3.357], [6.159, 8.815, 5.34], [4.371, 0.742, 0.064], [9.833, 1.323, 1.667], [1.796, 0.565, 6.042], [7.532, 2.469, 1.546]], "Si": [[4.593, 8.383, 5.101], [6.04, 6.01, 0.078], [3.243, 1.797, 9.841], [1.37, 0.437, 7.62], [7.272, 2.76, 7.428], [0.866, 8.431, 9.696], [7.868, 8.505, 9.544], [0.16, 4.118, 4.022], [2.648, 3.647, 2.148], [6.346, 4.57, 6.097], [4.829, 2.815, 3.899], [4.414, 4.142, 8.212], [4.861, 7.488, 2.433], [8.535, 0.249, 7.078], [1.354, 0.846, 1.8], [9.408, 4.913, 6.751], [2.284, 6.484, 1.263], [0.103, 6.929, 3.48], [2.773, 0.816, 4.718], [7.988, 3.487, 0.349], [8.625, 1.851, 2.618]]}}, "run_times": ["a learned potential's quench at 7 K/ps in LAMMPS, 4 melts to a run, 4 runs (399 to 404 atoms): 3,985 to 4,316 s each on 4 vCPUs (AMD EPYC).", "a learned potential's quench of 6 small cells in LAMMPS (79 atoms): 214 s on 4 vCPUs (AMD EPYC).", "r²SCAN relaxation, 6 runs (79 to 81 atoms): 22 to 37 s each on 16 vCPUs (AMD EPYC).", "r²SCAN single point, 6 runs (79 to 81 atoms): 5 to 11 s each on 16 vCPUs (AMD EPYC).", "HSE06 single point, 6 runs (79 to 81 atoms): 14 to 31 s each on 16 vCPUs (AMD EPYC, Intel Xeon)."]}